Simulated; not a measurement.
{"material": "Fm-3m PbTe(100) on P6₃mc CdSe(11-20)", "family": "junctions of semiconductors and insulators", "design": {"substrate": "CdSe", "film": "PbTe", "fit": 1}, "method": "One abrupt interface between two stoichiometric slabs in vacuum, at 0 K, with the film strained to the substrate. Indices are on the axes of each space group's standard setting. Each crystal was relaxed beforehand in r²SCAN+rVV10 in VASP. The learned potential PET-MAD ranked its faces and endings, and with D3 chose the arrangement, and but for magnetic metals and some other magnets set the film's thinning and inner displacements and each slab's far face, which DFT holds as they are. r²SCAN+rVV10 in our DFT code (PAW, 480 eV, dipole correction) relaxed up to 6 Å on each side of the interface, and the same atoms of each slab alone, for up to three pairs of endings. The values are those of the pair with the highest work of separation less the cost of its two cuts, which is the potential's less what the bare slabs gain in DFT. Band edges are those of the unstrained bulk crystals in HSE06, plus any spin–orbit shift, lined up by the atoms' potentials in each slab's middle, and followed to the interface along any field there. The spin–orbit shifts of PbTe are HSE06's own, on that build. They're how far the whole zone's edges move, against the mean potential, when the coupling is turned on. The spin–orbit shifts of CdSe are from r²SCAN in VASP.", "check_against_measurements": {"summary": "The valence offsets were compared with published measurements on 103 pairs, whatever face was measured, and the conduction offsets on 40, many of them derived from measured gaps. They were 0.91 and 0.93 eV off (root mean square). Half of the valence offsets were within 0.38 eV, but 19 missed by over 1 eV, and the worst by 3.9 eV. Sorted afterwards, those with a face that is said to be made neutral by a partly filled plane, or with a warning of a field, did no better than predicting no change, and those with a gap of over 6 eV were about 1.2 eV off. The work and the dipole are unchecked. About a fifth of the library was added after this comparison: most of its magnets, ordered alloys and semimetals, every crystal of over 24 atoms, and those with Pr, Nd or a noble gas.", "properties": {"valence offset": {"bar": "missed, with a mean error in a change of 0.92 eV, against a bar of 0.35 and 1.76 for predicting no change", "least_change_taken_as_resolved": "0.95 eV"}, "conduction offset": {"bar": "missed, with a mean error in a change of 0.70 eV, against a bar of 0.35 and 1.42 for predicting no change", "least_change_taken_as_resolved": "0.95 eV"}}}, "known_limit": "Our DFT code often warns that a k-mesh, which is shifted off Γ, lacks the crystal's symmetry. For 107 bulk crystals with that warning, the HSE06 gaps were within 0.1 eV of VASP's. Its effect on the slabs is untested.", "warnings": ["Nothing tests how far the two crystals would react in time, or whether this interface could be grown. Other faces, endings or oxygen contents can give very different values."], "caution": "Some of these results are doubtful; see the notes after them.", "substrate": {"formula": "CdSe", "space_group": "P6_3mc", "lattice_lengths_A": [4.328, 4.328, 7.049], "face": "(11-20)", "cells_in_the_ending": 1, "outer_planes_before_relaxing": "Cd₂Se₂, Cd₂Se₂ at 2.2 Å", "on_the_relaxed_bare_face": "each element's outermost atom lies at a depth of 0.0 Å for Se and 0.7 Å for Cd", "hse06_gap_eV": 1.46, "r2scan_rvv10_gap_without_spin_orbit_coupling_eV": 1.08, "spin_orbit_coupling_included": true, "bare_ionisation_energy_eV": 6.15, "bare_electron_affinity_eV": 4.69}, "film": {"formula": "PbTe", "space_group": "Fm-3m", "lattice_lengths_A": [6.508, 6.508, 6.508], "face": "(100)", "cells_in_the_ending": 1, "outer_planes_before_relaxing": "PbTe, PbTe at 3.3 Å", "on_the_relaxed_bare_face": "each element's outermost atom lies at a depth of 0.0 Å for Te and 0.1 Å for Pb", "note": "The lattice lengths are the unstrained crystal's, and the bare levels the strained film's.", "hse06_gap_eV": 0.2, "r2scan_rvv10_gap_without_spin_orbit_coupling_eV": 1.03, "spin_orbit_coupling_included": true, "bare_ionisation_energy_eV": 4.7, "bare_electron_affinity_eV": 4.5}, "fit": "5 cells of PbTe(100) on 2 of CdSe(11-20), with [031] along [1-101], in 105.7 Å² and 158 atoms; the film is strained by +3.0% and −3.1% in the plane and +0.2% along its normal", "values": {"valence_offset_eV": 1.02, "conduction_offset_eV": -0.23, "work_of_separation_J_per_m2": 0.31, "shortest_distance_across_A": 2.99, "interface_dipole_eV": -0.43, "alignment": "straddling (type I), with the lower conduction edge in PbTe and the higher valence edge in PbTe"}, "standard_errors": {}, "definitions": {"valence_offset_eV": "The film's valence edge less the substrate's.", "conduction_offset_eV": "The film's conduction edge less the substrate's.", "work_of_separation_J_per_m2": "The energy to part the interface into two relaxed slabs, with the film still strained.", "shortest_distance_across_A": "The shortest distance between an atom of the substrate and one of the film.", "interface_dipole_eV": "How far joining raises the film's levels against the substrate's, from where a common vacuum level puts them."}, "search": ["the learned potential PET-MAD, with D3's dispersion, relaxed 32 placings, and has a work of separation of 0.34 J/m² for this one", "CdSe ends, before relaxing and in one cell of its face, in Cd₂Se₂, Cd₂Se₂ at 2.2 Å", "PbTe ends, before relaxing and in one cell of its face, in PbTe, PbTe at 3.3 Å"], "other_endings": [], "bonding": "shortest distance across 2.99 Å (Te–Cd, the film's atom first); contacts within 1.17 times their covalent radii and 0.7 Å of both atoms' shortest: Te–Cd 1.9 per nm² at 2.99–3.08 Å", "structure": {"cell_A": [[7.049, 7.497, 0.0], [-7.049, 7.497, 0.0], [0.0, 0.0, 57.6]], "symbols": "Cd Cd Se Se Cd Cd Se Se Cd Cd Se Se Cd Cd Se Se Cd Cd Se Se Cd Cd Se Se Cd Cd Se Se Cd Cd Se Se Cd Cd Se Se Cd Cd Se Se Cd Cd Se Se Cd Cd Se Se Cd Cd Se Se Cd Cd Se Se Cd Cd Se Se Cd Cd Se Se Cd Cd Se Se Cd Cd Se Se Cd Cd Se Se Cd Cd Se Se Cd Cd Se Se Cd Cd Se Se Pb Te Pb Te Pb Te Pb Te Pb Te Pb Te Pb Te Pb Te Pb Te Pb Te Pb Te Pb Te Pb Te Pb Te Pb Te Pb Te Pb Te Pb Te Pb Te Pb Te Pb Te Pb Te Pb Te Pb Te Pb Te Pb Te Pb Te Pb Te Pb Te Pb Te Pb Te Pb Te Pb Te Pb Te Pb Te", "substrate_atoms": 88, "positions_from_the_learned_potential_A": [[-0.38, 12.06, 7.35], [-3.91, 10.42, 7.35], [4.26, 5.13, 6.66], [0.74, 2.36, 6.65], [-0.02, 8.74, 8.9], [3.5, 6.25, 8.9], [-2.7, 8.77, 8.99], [0.82, 6.22, 8.99], [-0.03, 12.48, 11.17], [-3.56, 10.01, 11.17], [4.36, 5.01, 11.1], [0.84, 2.48, 11.1], [-0.0, 8.75, 13.29], [3.52, 6.25, 13.29], [-2.65, 8.75, 13.29], [0.87, 6.25, 13.29], [-0.0, 12.5, 15.46], [-3.53, 10.0, 15.46], [4.39, 5.0, 15.46], [0.87, 2.5, 15.46], [-0.0, 8.75, 17.62], [3.52, 6.25, 17.62], [-2.65, 8.75, 17.62], [0.87, 6.25, 17.62], [-0.0, 12.5, 19.78], [-3.53, 10.0, 19.78], [4.39, 5.0, 19.78], [0.87, 2.5, 19.78], [-0.0, 8.75, 21.95], [3.52, 6.25, 21.95], [-2.65, 8.75, 21.95], [0.87, 6.25, 21.95], [-0.03, 12.5, 24.09], [-3.48, 10.01, 24.11], [4.38, 5.03, 24.14], [0.9, 2.51, 24.09], [-0.05, 8.77, 26.34], [3.53, 6.17, 26.37], [-2.71, 8.86, 26.38], [0.87, 6.26, 26.26], [0.04, 12.3, 28.38], [-3.92, 10.13, 28.4], [4.43, 4.9, 28.5], [0.51, 2.35, 28.44], [-0.38, 4.56, 7.35], [3.14, 10.42, 7.35], [-2.79, 5.13, 6.66], [0.74, 9.86, 6.65], [-0.02, 1.24, 8.9], [-3.55, 6.25, 8.9], [4.35, 8.77, 8.99], [0.82, 13.71, 8.99], [-0.03, 4.98, 11.17], [3.49, 10.01, 11.17], [-2.69, 5.01, 11.1], [0.84, 9.98, 11.1], [-0.0, 1.25, 13.29], [-3.53, 6.25, 13.29], [4.39, 8.75, 13.29], [0.87, 13.74, 13.29], [-0.0, 5.0, 15.46], [3.52, 10.0, 15.46], [-2.65, 5.0, 15.46], [0.87, 10.0, 15.46], [-0.0, 1.25, 17.62], [-3.53, 6.25, 17.62], [4.39, 8.75, 17.62], [0.87, 13.74, 17.62], [-0.0, 5.0, 19.78], [3.52, 10.0, 19.78], [-2.65, 5.0, 19.78], [0.87, 10.0, 19.78], [-0.0, 1.25, 21.95], [-3.53, 6.25, 21.95], [4.39, 8.75, 21.95], [0.87, 13.74, 21.95], [-0.0, 5.0, 24.07], [3.45, 9.99, 24.04], [-2.66, 4.98, 24.12], [0.81, 9.99, 24.14], [-0.05, 1.2, 26.14], [-3.58, 6.39, 26.14], [4.35, 8.71, 26.19], [0.82, 13.71, 26.29], [-0.39, 4.69, 27.87], [3.39, 10.53, 27.75], [-2.81, 5.37, 28.44], [1.02, 9.87, 28.49], [-0.48, 0.96, 50.79], [0.94, 12.92, 50.95], [0.95, 12.92, 47.82], [-0.46, 0.92, 47.72], [-0.46, 0.93, 44.44], [0.95, 12.93, 44.44], [0.95, 12.93, 41.18], [-0.46, 0.93, 41.18], [-0.46, 0.93, 37.92], [0.95, 12.93, 37.92], [0.92, 12.95, 34.64], [-0.41, 0.9, 34.61], [-0.32, 1.15, 31.28], [0.89, 12.96, 31.2], [-3.3, 6.96, 50.79], [-1.88, 3.93, 50.95], [-1.87, 3.93, 47.82], [-3.28, 6.92, 47.72], [-3.28, 6.93, 44.44], [-1.87, 3.93, 44.44], [-1.87, 3.93, 41.18], [-3.28, 6.93, 41.18], [-3.28, 6.93, 37.92], [-1.87, 3.93, 37.92], [-1.85, 3.86, 34.6], [-3.27, 6.84, 34.64], [-3.23, 6.78, 31.43], [-1.87, 3.81, 31.57], [-1.89, 11.45, 50.79], [-0.47, 8.42, 50.95], [-0.46, 8.43, 47.82], [-1.87, 11.42, 47.72], [-1.87, 11.43, 44.44], [-0.46, 8.43, 44.44], [-0.46, 8.43, 41.18], [-1.87, 11.43, 41.18], [-1.87, 11.43, 37.92], [-0.46, 8.43, 37.92], [-0.49, 8.43, 34.56], [-1.85, 11.41, 34.67], [-2.04, 11.83, 31.48], [-0.5, 8.29, 31.5], [2.34, 9.95, 50.79], [3.76, 6.93, 50.95], [3.77, 6.93, 47.82], [2.36, 9.92, 47.72], [2.36, 9.93, 44.44], [3.77, 6.93, 44.44], [3.77, 6.93, 41.18], [2.36, 9.93, 41.18], [2.36, 9.93, 37.92], [3.77, 6.93, 37.92], [3.77, 7.02, 34.58], [2.33, 9.93, 34.67], [2.18, 10.03, 31.44], [3.74, 7.13, 31.52], [0.93, 5.46, 50.79], [-4.7, 9.92, 50.95], [-4.69, 9.93, 47.82], [0.95, 5.42, 47.72], [0.95, 5.43, 44.44], [-4.69, 9.93, 44.44], [-4.69, 9.93, 41.18], [0.95, 5.43, 41.18], [0.95, 5.43, 37.92], [-4.69, 9.93, 37.92], [-4.62, 9.88, 34.61], [0.98, 5.37, 34.6], [0.96, 5.59, 31.53], [-4.45, 9.75, 31.45]], "relaxed_positions_A": [[-0.38, 12.06, 7.35], [-3.91, 10.42, 7.35], [4.26, 5.13, 6.66], [0.74, 2.36, 6.65], [-0.02, 8.74, 8.9], [3.5, 6.25, 8.9], [-2.7, 8.77, 8.99], [0.82, 6.22, 8.99], [-0.03, 12.48, 11.17], [-3.56, 10.01, 11.17], [4.36, 5.01, 11.1], [0.84, 2.48, 11.1], [-0.0, 8.75, 13.29], [3.52, 6.25, 13.29], [-2.65, 8.75, 13.29], [0.87, 6.25, 13.29], [-0.0, 12.5, 15.46], [-3.53, 10.0, 15.46], [4.39, 5.0, 15.46], [0.87, 2.5, 15.46], [-0.0, 8.75, 17.62], [3.52, 6.25, 17.62], [-2.65, 8.75, 17.62], [0.87, 6.25, 17.62], [-0.0, 12.5, 19.78], [-3.53, 10.0, 19.78], [4.39, 5.0, 19.78], [0.87, 2.5, 19.78], [-0.0, 8.75, 21.95], [3.52, 6.25, 21.95], [-2.65, 8.75, 21.95], [0.87, 6.25, 21.95], [-0.03, 12.49, 24.1], [-3.48, 10.02, 24.12], [4.38, 5.03, 24.12], [0.9, 2.52, 24.07], [-0.06, 8.77, 26.35], [3.54, 6.17, 26.38], [-2.72, 8.87, 26.39], [0.87, 6.26, 26.26], [0.04, 12.3, 28.41], [-3.92, 10.15, 28.44], [4.43, 4.92, 28.5], [0.52, 2.34, 28.42], [-0.38, 4.56, 7.35], [3.14, 10.42, 7.35], [-2.79, 5.13, 6.66], [0.74, 9.86, 6.65], [-0.02, 1.24, 8.9], [-3.55, 6.25, 8.9], [4.35, 8.77, 8.99], [0.82, 13.71, 8.99], [-0.03, 4.98, 11.17], [3.49, 10.01, 11.17], [-2.69, 5.01, 11.1], [0.84, 9.98, 11.1], [-0.0, 1.25, 13.29], [-3.53, 6.25, 13.29], [4.39, 8.75, 13.29], [0.87, 13.74, 13.29], [-0.0, 5.0, 15.46], [3.52, 10.0, 15.46], [-2.65, 5.0, 15.46], [0.87, 10.0, 15.46], [-0.0, 1.25, 17.62], [-3.53, 6.25, 17.62], [4.39, 8.75, 17.62], [0.87, 13.74, 17.62], [-0.0, 5.0, 19.78], [3.52, 10.0, 19.78], [-2.65, 5.0, 19.78], [0.87, 10.0, 19.78], [-0.0, 1.25, 21.95], [-3.53, 6.25, 21.95], [4.39, 8.75, 21.95], [0.87, 13.74, 21.95], [-0.0, 5.0, 24.09], [3.45, 9.99, 24.05], [-2.66, 4.98, 24.11], [0.81, 9.98, 24.14], [-0.04, 1.2, 26.14], [-3.59, 6.4, 26.14], [4.36, 8.7, 26.19], [0.82, 13.71, 26.29], [-0.4, 4.68, 27.88], [3.38, 10.51, 27.77], [-2.81, 5.35, 28.42], [1.01, 9.86, 28.48], [-0.46, 0.93, 50.8], [0.96, 12.9, 50.95], [0.97, 12.9, 47.83], [-0.44, 0.9, 47.73], [-0.44, 0.91, 44.45], [0.97, 12.9, 44.45], [0.97, 12.9, 41.19], [-0.44, 0.91, 41.19], [-0.44, 0.91, 37.93], [0.97, 12.9, 37.93], [0.93, 12.95, 34.69], [-0.4, 0.89, 34.61], [-0.34, 1.1, 31.36], [0.9, 12.96, 31.2], [-3.28, 6.93, 50.8], [-1.86, 3.9, 50.95], [-1.85, 3.9, 47.83], [-3.26, 6.9, 47.73], [-3.26, 6.91, 44.45], [-1.85, 3.91, 44.45], [-1.85, 3.91, 41.19], [-3.26, 6.91, 41.19], [-3.26, 6.91, 37.93], [-1.85, 3.91, 37.93], [-1.84, 3.87, 34.62], [-3.26, 6.84, 34.65], [-3.19, 6.8, 31.49], [-1.84, 3.82, 31.55], [-1.87, 11.43, 50.8], [-0.45, 8.4, 50.95], [-0.44, 8.4, 47.83], [-1.85, 11.39, 47.73], [-1.85, 11.4, 44.45], [-0.44, 8.4, 44.45], [-0.44, 8.4, 41.19], [-1.85, 11.4, 41.19], [-1.85, 11.4, 37.93], [-0.44, 8.4, 37.93], [-0.48, 8.43, 34.57], [-1.85, 11.42, 34.67], [-1.99, 11.79, 31.53], [-0.46, 8.29, 31.47], [2.36, 9.93, 50.8], [3.78, 6.9, 50.95], [3.79, 6.9, 47.83], [2.38, 9.89, 47.73], [2.38, 9.9, 44.45], [3.79, 6.91, 44.45], [3.79, 6.91, 41.19], [2.38, 9.9, 41.19], [2.38, 9.9, 37.93], [3.79, 6.91, 37.93], [3.77, 7.03, 34.6], [2.33, 9.93, 34.66], [2.25, 10.01, 31.49], [3.74, 7.1, 31.5], [0.95, 5.43, 50.8], [-4.68, 9.9, 50.95], [-4.67, 9.9, 47.83], [0.97, 5.4, 47.73], [0.97, 5.41, 44.45], [-4.67, 9.9, 44.45], [-4.67, 9.9, 41.19], [0.97, 5.41, 41.19], [0.97, 5.41, 37.93], [-4.67, 9.9, 37.93], [-4.62, 9.89, 34.65], [0.99, 5.36, 34.61], [0.98, 5.55, 31.54], [-4.47, 9.76, 31.45]], "largest_force_eV_per_A": 0.043}, "notes_on_the_results": {"warnings": ["Spin–orbit coupling may close or invert PbTe's gap, so its edges may be out by a few tenths of an eV.", "The comparison with measurements had no search of the whole zone, and took every spin–orbit shift from r²SCAN, so it doesn't test how the edges of PbTe are found here."]}, "run_times": ["structure search with the learned potential PET-MAD and D3 (158 atoms): 286 s on 16 vCPUs (AMD EPYC).", "r²SCAN+rVV10 potentials and edges of a bulk crystal in our DFT code, 2 runs (2 to 4 atoms): 6 to 8 s each on 16 vCPUs (AMD EPYC, Intel Xeon).", "HSE06 band edges of a bulk crystal in our DFT code, 2 runs (2 to 4 atoms): 7 to 26 s each on 16 vCPUs (AMD EPYC, Intel Xeon).", "r²SCAN+rVV10 relaxation of a slab in our DFT code, 3 runs (70 to 158 atoms): 43 to 855 s each on 16 vCPUs (AMD EPYC).", "r²SCAN+rVV10 single point of a slab in our DFT code, 3 runs (70 to 158 atoms): 41 to 231 s each on 16 vCPUs (AMD EPYC).", "HSE06 band edges of CdSe, at listed points and over the zone, in our DFT code (4 atoms): 12 s on 16 vCPUs (Intel Xeon).", "HSE06 band edges of PbTe, at listed points and over the zone, in our DFT code (2 atoms): 8 s on 16 vCPUs (AMD EPYC).", "HSE06 band edges of PbTe over the zone, without and with spin–orbit coupling, each started from r²SCAN, in our DFT code (2 atoms): 23 s on 16 vCPUs (Intel Xeon)."]}